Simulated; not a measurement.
{"subject": "Diffusion of H along the coincidence interface of Rh(111) with β-Si3N4(0001)", "series": ["Solutes and the host's own atoms diffusing along the coincidence interface of Rh(111) with β-Si3N4(0001), in which the moving element changes", "Diffusion of H along interfaces of Rh (fcc), in which the liner or cap changes"], "method": "Plane-wave PAW r²SCAN, at a cutoff of 510 eV, with no spin–orbit coupling, zero-point energy, tunnelling or entropy. The periodic cell has 293 sites and one defect, 13.4 Å from its images. Its size is fixed, as are the atoms at its second interface, 10.7 Å away through the Rh and 12.0 Å on the other side. The perfect crystal's cell has 108 sites, and meshes that are about as dense. A learned potential proposed the defect's forms and the hops between them, some of several atoms at once, from 4.4 Å into the Rh, where heights are negative, to 1.0 Å beyond the interface. The guest wasn't tried on the sites of the Si3N4 or inside that, where it may lie lower. An optimiser of ours then relaxed on r²SCAN's forces the forms that might be lowest, and the forms and saddles of the lowest routes, aiming at 0.03 eV/Å, on 2 k-points and with a Gaussian smearing of 0.25 eV. Those runs had no spin. Hops in which atoms pass from site to site in a ring round the cell were left out. Each relaxed hop was traced from end to end, in steps that move no atom by more than about 0.7 Å, so a short one may have no points but its ends and its top. No frequencies were calculated. Each energy is a single point on 19 k-points, with a search for lower electronic states, extrapolated from a smearing of 0.15 eV. There the program solves a few k-points and interpolates to the rest, and the search's trials take a coarser mesh. The other methods are such single points on r²SCAN's deciding structures, on 19 k-points, scaled to their own volume of Rh: PBEsol (480 eV, lengths × 0.9943) and RPBE (480 eV, lengths × 1.0142). Lengths, charges and moments are r²SCAN's. A route is a chain of hops that carries H on without end, at least partly along the named direction, and its migration barrier is its highest point over that defect's lowest form. Each activation energy counts from the lowest state in its own cell, so where the interface binds the mover it can have a higher one than the crystal and still carry more. An activation energy adds the cost of forming that defect from the lowest state of H in the same cell, with the host's atoms taken from or given to the perfect crystal. H was made to travel only as an interstitial.", "known_errors": "In random cases without a gap, a second search, twice as hard and on another potential, changed the easiest direction's value by 0.03 eV on average (2% of the mean value), and by over 0.1 eV in 4 of 32, and the other direction's by 0.02 eV on average (1% of the mean value), and by over 0.1 eV in 3 of 32. In tests, mostly of metals' grain boundaries, a new search in a cell of about twice the area changed the easiest direction's value by 0.15 eV on average (8% of the mean value), and by over 0.1 eV in 7 of 12, and the other direction's by 0.13 eV on average (6% of the mean value), and by over 0.1 eV in 3 of 11. One ordered boundary or interface at 0 K isn't a real one, which is more disordered and has many routes.", "lab_check": "This sort missed its lab check, of activation energies along wires' interfaces. Differences between liners or caps were off by 0.39 eV, or 128% of their measured size. Real liners and caps are often amorphous, and ours are crystals.", "clean_interface": {"method": "r²SCAN", "surface_cells_of_wire_and_partner": [25, 3], "angle_between_their_shortest_lattice_vectors_deg": 30.0, "wire_strain_percent": 0, "partner_principal_strains_percent": [2.0, 2.0], "wire_thickness_A": 10.7, "partner_thickness_A": 12.0, "wire_atoms_in_a_full_layer": 25, "wire_atoms_added_at_the_interface": 0, "wires_outer_layers": [{"atoms": 25, "spacing_from_the_partners_first_layer_A": 1.95}], "pairs_across_the_interface": {"Rh-N": {"shortest_A": 2.08, "within_2.56_A": {"pairs_per_nm2": 11.5, "mean_A": 2.2}}, "Rh-Si": {"shortest_A": 2.26, "within_3.04_A": {"pairs_per_nm2": 19.2, "mean_A": 2.67}}}, "work_of_separation_J_m2": 2.5, "work_of_parting_one_layer_within_the_wire_J_m2": 3.88, "found_by": "learned potentials' searches over translations and the number of the wire's atoms, with the lowest forms relaxed in r²SCAN. The orientation and termination were chosen, and the interface was kept sharp."}, "in_the_perfect_crystal": [{"defect": "H on a site", "searched": {"PET-MAD": {"starts": 5, "forms": 1}, "r²SCAN": {"forms": 1}}, "forms": [{"form": "A", "H": {"neighbours_A": {"Rh": [1.81, 1.81, 1.81]}, "next_atom_beyond_those_A": 2.94, "Voronoi_volume_A3": 12.0, "from_the_nearest_Rh_site_A": 1.25, "Bader_charge_e": -0.11}, "over_the_lowest_form_eV": {"r²SCAN": 0.0}}], "lowest_form_over_the_lowest_state_of_H_here_eV": {"r²SCAN": 1.33, "PBEsol": 1.6, "RPBE": 1.29}}, {"defect": "H as an interstitial", "searched": {"PET-MAD": {"starts": 23, "forms": 2, "paths": 8}, "r²SCAN": {"forms": 2, "paths": 1}}, "forms": [{"form": "A", "H": {"neighbours_A": {"Rh": [1.94, 1.94, 1.94, 1.94, 1.94, 1.94]}, "next_atom_beyond_those_A": 3.3, "Voronoi_volume_A3": 7.3, "Bader_charge_e": -0.1}, "over_the_lowest_form_eV": {"r²SCAN": 0.0}}, {"form": "B", "H": {"neighbours_A": {"Rh": [1.74, 1.74, 1.74, 1.74]}, "next_atom_beyond_those_A": 3.16, "Voronoi_volume_A3": 8.3, "Bader_charge_e": -0.18}, "over_the_lowest_form_eV": {"r²SCAN": 0.24}}], "lowest_form_over_the_lowest_state_of_H_here_eV": {"r²SCAN": 0.0, "PBEsol": 0.0, "RPBE": 0.0}, "main_hops": [{"hop": 1, "between_forms": ["A", "B"], "atoms_that_move_A": [["H", 1.64]], "H_at_the_top": {"neighbours_A": {"Rh": [1.67, 1.67, 1.68]}, "next_atom_beyond_those_A": 2.21, "Voronoi_volume_A3": 8.2, "Bader_charge_e": -0.14}, "top_over_its_two_ends_eV": {"r²SCAN": [0.38, 0.14]}, "top_over_the_lowest_form_eV": {"r²SCAN": 0.38}}], "lowest_route_in_any_direction": {"hops_in_a_repeat": 2, "repeat_A": 2.69, "highest_hop": 1, "migration_barrier_eV": {"r²SCAN": 0.38, "PBEsol": 0.49, "RPBE": 0.37}}}], "at_the_interface": [{"defect": "H on a site", "searched": {"PET-MAD": {"starts": 34, "forms": 19}, "r²SCAN": {"forms": 5}}, "forms": [{"form": "A", "H": {"height_A": 0.2, "neighbours_A": {"N": [1.03]}, "next_atom_beyond_those_A": 2.23, "Voronoi_volume_A3": 11.7, "from_the_nearest_Rh_site_A": 1.59, "Bader_charge_e": 0.35}, "over_the_lowest_form_eV": {"r²SCAN": 0.0}}], "lowest_form_over_the_lowest_state_of_H_here_eV": {"r²SCAN": 0.75, "PBEsol": 0.85, "RPBE": 0.69}}, {"defect": "H as an interstitial", "searched": {"PET-MAD": {"starts": 188, "forms": 66, "paths": 532}, "r²SCAN": {"forms": 7, "paths": 6, "further_tops_looked_at": 15}}, "forms": [{"form": "A", "H": {"height_A": 0.8, "neighbours_A": {"N": [1.03]}, "next_atom_beyond_those_A": 2.17, "Voronoi_volume_A3": 9.1, "Bader_charge_e": 0.36}, "over_the_lowest_form_eV": {"r²SCAN": 0.0}}, {"form": "B", "H": {"height_A": 1.12, "neighbours_A": {"N": [1.03]}, "next_atom_beyond_those_A": 2.14, "Voronoi_volume_A3": 12.2, "Bader_charge_e": 0.38}, "over_the_lowest_form_eV": {"r²SCAN": 0.05}}, {"form": "C", "H": {"height_A": -0.22, "neighbours_A": {"Rh": [1.8, 1.8, 1.8]}, "next_atom_beyond_those_A": 2.49, "Voronoi_volume_A3": 10.3, "Bader_charge_e": -0.13}, "over_the_lowest_form_eV": {"r²SCAN": 0.21}}, {"form": "D", "H": {"height_A": -0.2, "neighbours_A": {"Rh": [1.74, 1.76, 1.84]}, "next_atom_beyond_those_A": 2.37, "Voronoi_volume_A3": 9.5, "Bader_charge_e": -0.11}, "over_the_lowest_form_eV": {"r²SCAN": 0.4}}, {"form": "E", "H": {"height_A": -0.01, "neighbours_A": {"Rh": [1.69, 1.73]}, "next_atom_beyond_those_A": 2.08, "Voronoi_volume_A3": 11.8, "Bader_charge_e": -0.11}, "over_the_lowest_form_eV": {"r²SCAN": 0.42}}, {"form": "F", "H": {"height_A": -0.21, "neighbours_A": {"Rh": [1.73, 1.78, 1.84]}, "next_atom_beyond_those_A": 2.28, "Voronoi_volume_A3": 11.1, "Bader_charge_e": -0.11}, "over_the_lowest_form_eV": {"r²SCAN": 0.51}}], "lowest_form_over_the_lowest_state_of_H_here_eV": {"r²SCAN": 0.0, "PBEsol": 0.0, "RPBE": 0.0}, "main_hops": [{"hop": 1, "between_forms": ["A", "B"], "atoms_that_move_A": [["H", 2.44]], "H_at_the_top": {"height_A": 0.37, "neighbours_A": {"N": [1.06]}, "next_atom_beyond_those_A": 1.97, "Voronoi_volume_A3": 9.6, "Bader_charge_e": 0.32}, "top_over_its_two_ends_eV": {"r²SCAN": [0.57, 0.52]}, "top_over_the_lowest_form_eV": {"r²SCAN": 0.57}}, {"hop": 2, "between_forms": ["A", "C"], "atoms_that_move_A": [["H", 2.22]], "H_at_the_top": {"height_A": 0.29, "neighbours_A": {"Rh": [1.57], "N": [1.74]}, "next_atom_beyond_those_A": 2.28, "Voronoi_volume_A3": 9.9, "Bader_charge_e": 0.06}, "top_over_its_two_ends_eV": {"r²SCAN": [0.71, 0.5]}, "top_over_the_lowest_form_eV": {"r²SCAN": 0.71}}, {"hop": 3, "between_forms": ["D", "F"], "atoms_that_move_A": [["H", 2.55]], "H_at_the_top": {"height_A": 0.13, "neighbours_A": {"Rh": [1.57, 2.08], "Si": [1.86], "N": [1.94]}, "next_atom_beyond_those_A": 2.42, "Voronoi_volume_A3": 9.8, "Bader_charge_e": -0.1}, "top_over_its_two_ends_eV": {"r²SCAN": [0.32, 0.22]}, "top_over_the_lowest_form_eV": {"r²SCAN": 0.72}}, {"hop": 4, "between_forms": ["E", "B"], "atoms_that_move_A": [["H", 1.43]], "H_at_the_top": {"height_A": 0.4, "neighbours_A": {"N": [1.59], "Rh": [1.65]}, "next_atom_beyond_those_A": 2.06, "Voronoi_volume_A3": 11.2, "Bader_charge_e": 0.12}, "top_over_its_two_ends_eV": {"r²SCAN": [0.31, 0.67]}, "top_over_the_lowest_form_eV": {"r²SCAN": 0.73}}], "lowest_route_along_[-101]": {"hops_in_a_repeat": 12, "repeat_A": {"[-101]": 6.72, "[1-21]": 11.64}, "highest_hop": 4, "migration_barrier_eV": {"r²SCAN": 0.73, "PBEsol": 0.67, "RPBE": 0.77}}, "lowest_route_along_[1-21]": {"hops_in_a_repeat": 12, "repeat_A": {"[-101]": 6.72, "[1-21]": 11.64}, "highest_hop": 4, "migration_barrier_eV": {"r²SCAN": 0.73, "PBEsol": 0.67, "RPBE": 0.77}}}], "result": {"in the perfect crystal": {"carried_in_r²SCAN_by": "H as an interstitial", "activation_energy_eV": {"r²SCAN": 0.38, "PBEsol": 0.49, "RPBE": 0.37}}, "along [-101]": {"carried_in_r²SCAN_by": "H as an interstitial", "activation_energy_eV": {"r²SCAN": 0.73, "PBEsol": 0.67, "RPBE": 0.77}}, "along [1-21]": {"carried_in_r²SCAN_by": "H as an interstitial", "activation_energy_eV": {"r²SCAN": 0.73, "PBEsol": 0.67, "RPBE": 0.77}}, "segregation_energy_eV_negative_if_bound": {"r²SCAN": -0.75, "PBEsol": -0.61, "RPBE": -0.76}, "easiest_top_over_the_lowest_state_in_the_perfect_crystal_eV": {"r²SCAN": -0.02, "PBEsol": 0.05, "RPBE": 0.01}, "easiest_direction_less_the_perfect_crystal_eV": {"r²SCAN": 0.35, "PBEsol": 0.18, "RPBE": 0.4}, "agreement": "The methods agree on the sign. In r²SCAN, PBEsol and RPBE the activation energy is higher along the interface. They span 0.22 eV, or 55% of the largest.", "with_the_segregation_energy_counted": {"about": "That difference plus the segregation energy is the change in the activation energy of the flux of H, while it's dilute and in equilibrium with the perfect crystal. A strongly bound one soon fills its sites, and then gains less.", "easiest_direction_less_the_perfect_crystal_eV": {"r²SCAN": -0.4, "PBEsol": -0.43, "RPBE": -0.36}, "agreement": "The methods agree on the sign. In r²SCAN, PBEsol and RPBE that flux has a lower activation energy along the interface. They span 0.07 eV, or 16% of the largest."}, "log10_rates": {"about": "The common logarithm of (kT/h) exp(−E/kT), per second, with that activation energy as E. The prefactor is assumed, and entropies and correlation are left out, so it may be off by a few powers of ten.", "at_100_C": {"easiest direction": {"r²SCAN": 3.0, "PBEsol": 3.8, "RPBE": 2.5, "spread": 1.3}, "perfect crystal": {"r²SCAN": 7.8, "PBEsol": 6.3, "RPBE": 7.9, "spread": 1.6}}, "at_400_C": {"easiest direction": {"r²SCAN": 7.7, "PBEsol": 8.1, "RPBE": 7.4, "spread": 0.7}, "perfect crystal": {"r²SCAN": 10.3, "PBEsol": 9.5, "RPBE": 10.4, "spread": 0.9}}}}, "structures": {"of": "H as an interstitial, at the interface, relaxed in r²SCAN", "cell_A": [[13.4368, 0.0, 0.0], [-6.7184, 11.6366, 0.0], [0.0, 0.0, 22.7301]], "interface_at_z_A": 11.37, "symbols": "Rh Rh Rh Rh Rh Rh Rh Rh Rh Rh Rh Rh Rh Rh Rh Rh Rh Rh Rh Rh Rh Rh Rh Rh Rh Si Si Si N N N N Si Si Si N N N N Si Si Si N N N N Si Si Si N N N N Si Si Si N N N N Si Si Si N N N N Rh Rh Rh Rh Rh Rh Rh Rh Rh Rh Rh Rh Rh Rh Rh Rh Rh Rh Rh Rh Rh Rh Rh Rh Rh Rh Rh Rh Rh Rh Rh Rh Rh Rh Rh Rh Rh Rh Rh Rh Rh Rh Rh Rh Rh Rh Rh Rh Rh Rh Rh Rh Rh Rh Rh Rh Rh Rh Rh Rh Rh Rh Rh Rh Rh Rh Rh Rh Rh Rh Rh Rh Rh Rh Rh Rh Rh Rh Rh Rh Rh Rh Rh Rh Rh Rh Rh Rh Rh Rh Rh Rh Rh Rh Rh Rh Rh Rh Rh Rh Si Si Si N N N N Si Si Si N N N N Si Si Si N N N N Si Si Si N N N N Si Si Si N N N N Si Si Si N N N N Si Si Si N N N N Si Si Si N N N N Si Si Si N N N N Si Si Si N N N N Si Si Si N N N N Si Si Si N N N N Si Si Si N N N N Si Si Si N N N N Si Si Si N N N N Si Si Si N N N N Si Si Si N N N N Si Si Si N N N N H", "lowest_form_A": [[-5.71, 11.63, 1.37], [-0.47, 2.35, 1.54], [-1.8, 4.59, 1.66], [-3.11, 6.84, 1.65], [-4.36, 9.4, 1.65], [3.65, 0.03, 1.66], [2.27, 2.32, 1.72], [0.87, 4.64, 1.72], [-0.51, 6.89, 1.37], [-1.77, 9.26, 1.48], [-0.43, 11.61, 1.4], [4.92, 2.31, 1.54], [3.58, 4.69, 1.72], [2.26, 6.99, 1.54], [0.9, 9.22, 1.62], [8.96, 0.0, 1.68], [7.53, 2.38, 1.62], [6.22, 4.76, 1.37], [4.87, 7.02, 1.66], [3.6, 9.34, 1.4], [11.73, 0.05, 1.62], [10.27, 2.33, 1.4], [8.9, 4.66, 1.48], [7.47, 7.04, 1.65], [6.3, 9.36, 1.48], [5.54, 6.32, 21.01], [5.15, 9.35, 21.0], [2.75, 7.55, 20.96], [4.5, 7.74, 21.07], [11.21, 1.06, 20.9], [6.91, 1.42, 20.9], [2.03, 9.16, 20.9], [-1.2, 10.26, 21.0], [5.16, 1.6, 20.96], [-4.02, 11.43, 21.01], [-2.27, 11.63, 21.07], [4.49, 4.95, 20.89], [0.19, 5.29, 20.89], [2.04, 1.4, 20.89], [-1.2, 2.49, 20.96], [-1.53, 5.52, 21.01], [9.48, 3.67, 21.0], [-2.23, 3.91, 21.07], [-2.25, 8.87, 20.9], [6.88, 9.14, 20.9], [8.8, 5.27, 20.9], [7.87, 1.4, 22.33], [1.57, 10.0, 22.33], [10.71, 0.25, 22.33], [8.96, 0.0, 22.29], [2.17, 6.68, 22.28], [6.59, 6.1, 22.42], [4.6, 10.22, 22.42], [1.18, 5.32, 22.3], [1.52, 2.25, 22.3], [4.01, 4.08, 22.3], [2.24, 3.88, 22.2], [-4.73, 10.64, 22.42], [-0.17, 10.3, 22.42], [4.7, 2.54, 22.28], [7.78, 9.15, 22.37], [8.34, 6.04, 22.37], [-2.68, 8.09, 22.37], [-4.48, 7.76, 22.28], [9.01, 2.75, 22.42], [-0.16, 2.42, 22.28], [-1.86, 6.54, 22.42], [-4.47, 10.88, 3.79], [0.88, 1.53, 3.76], [-0.47, 3.84, 3.83], [-1.78, 6.19, 3.79], [-3.1, 8.52, 3.75], [-1.77, 10.87, 3.8], [3.63, 1.55, 3.82], [2.24, 3.88, 3.87], [0.88, 6.23, 3.76], [-0.45, 8.52, 3.8], [0.88, 10.86, 3.79], [6.28, 1.53, 3.69], [4.95, 3.88, 3.76], [3.56, 6.24, 3.82], [2.25, 8.56, 3.69], [3.59, 10.86, 3.8], [8.96, 1.57, 3.79], [7.6, 3.89, 3.8], [6.25, 6.2, 3.79], [4.91, 8.55, 3.79], [6.28, 10.86, 3.8], [11.62, 1.55, 3.69], [10.3, 3.86, 3.8], [8.93, 6.19, 3.75], [7.61, 8.57, 3.75], [-3.13, 10.08, 5.96], [2.23, 0.79, 5.95], [0.88, 3.11, 6.01], [-0.43, 5.44, 5.95], [-1.78, 7.75, 5.96], [-0.46, 10.09, 5.99], [4.95, 0.79, 5.98], [3.59, 3.08, 6.01], [2.25, 5.45, 6.01], [0.9, 7.77, 5.98], [2.22, 10.08, 5.95], [7.62, 0.79, 5.95], [6.28, 3.09, 5.98], [4.92, 5.41, 5.95], [3.56, 7.77, 5.98], [4.93, 10.08, 5.97], [10.31, 0.77, 5.95], [8.96, 3.12, 5.99], [7.6, 5.43, 5.96], [6.27, 7.76, 5.96], [-5.82, 10.1, 5.96], [12.98, 0.79, 5.96], [11.64, 3.08, 5.99], [10.3, 5.44, 5.96], [-4.48, 7.76, 5.88], [-1.82, 9.33, 8.18], [3.56, 0.03, 8.09], [2.23, 2.33, 8.16], [0.9, 4.67, 8.16], [-0.43, 7.0, 8.13], [0.84, 9.32, 8.18], [6.27, 0.04, 8.15], [4.92, 2.35, 8.27], [3.59, 4.65, 8.15], [2.23, 6.97, 8.27], [3.56, 9.3, 8.13], [8.96, 0.0, 8.12], [7.65, 2.37, 8.19], [6.27, 4.63, 8.14], [4.92, 6.95, 8.09], [6.27, 9.28, 8.17], [4.96, 11.6, 8.14], [10.34, 2.31, 8.15], [8.99, 4.67, 8.18], [7.65, 7.01, 8.13], [-4.48, 9.27, 8.13], [0.88, 0.01, 8.12], [-0.43, 2.33, 8.27], [-1.75, 4.67, 8.1], [-3.18, 7.0, 8.13], [-0.52, 8.57, 10.44], [-1.84, 11.02, 10.29], [3.55, 1.7, 10.52], [2.24, 3.87, 10.29], [0.8, 6.2, 10.51], [2.09, 8.55, 10.36], [0.87, 10.89, 10.31], [6.4, 1.62, 10.37], [4.99, 3.94, 10.51], [3.47, 6.09, 10.5], [4.81, 8.41, 10.3], [3.57, 10.83, 10.26], [9.0, 1.55, 10.32], [7.69, 3.91, 10.45], [6.34, 6.21, 10.18], [7.6, 8.51, 10.47], [6.25, 10.8, 10.38], [11.64, 1.41, 10.36], [10.47, 3.84, 10.29], [8.99, 6.21, 10.46], [-3.16, 8.56, 10.47], [-4.52, 10.81, 10.18], [0.93, 1.46, 10.51], [-0.3, 3.82, 10.51], [-1.82, 6.27, 10.18], [5.61, 6.35, 12.31], [5.34, 9.49, 12.31], [2.86, 7.47, 12.34], [4.61, 7.84, 12.38], [11.23, 1.21, 12.39], [6.78, 1.35, 12.4], [2.23, 9.13, 12.47], [-1.14, 10.09, 12.32], [5.08, 1.55, 12.37], [-4.02, 11.36, 12.32], [-2.24, 11.49, 12.39], [4.5, 5.0, 12.28], [0.14, 5.26, 12.27], [2.08, 1.36, 12.28], [-1.19, 2.58, 12.36], [-1.58, 5.55, 12.31], [9.31, 3.69, 12.32], [11.08, 3.94, 12.38], [-2.18, 8.72, 12.3], [7.02, 9.2, 12.32], [8.64, 5.28, 12.29], [7.88, 1.39, 13.68], [1.54, 10.04, 13.78], [10.72, 0.25, 13.68], [8.96, -0.0, 13.64], [2.22, 6.69, 13.75], [6.52, 6.34, 13.78], [4.76, 10.29, 13.74], [1.19, 5.27, 13.67], [1.56, 2.28, 13.68], [3.97, 4.09, 13.67], [2.24, 3.89, 13.58], [-4.47, 10.57, 13.79], [-0.18, 10.13, 13.77], [4.64, 2.48, 13.77], [7.97, 9.16, 13.74], [8.24, 6.16, 13.72], [-2.73, 7.92, 13.72], [-4.46, 7.74, 13.69], [8.88, 2.83, 13.76], [-0.17, 2.51, 13.77], [-2.02, 6.34, 13.78], [5.51, 6.34, 15.19], [5.2, 9.38, 15.17], [2.72, 7.57, 15.19], [4.47, 7.77, 15.15], [11.2, 1.04, 15.17], [6.94, 1.42, 15.17], [2.01, 9.18, 15.21], [-1.21, 10.2, 15.19], [5.19, 1.61, 15.19], [-3.98, 11.45, 15.2], [4.49, 0.0, 15.16], [4.48, 4.91, 15.15], [0.23, 5.31, 15.15], [2.01, 1.42, 15.15], [-1.2, 2.45, 15.18], [-1.53, 5.47, 15.2], [9.44, 3.68, 15.18], [11.19, 3.87, 15.16], [-2.23, 8.78, 15.17], [6.95, 9.18, 15.17], [8.72, 5.29, 15.17], [7.92, 1.42, 16.6], [1.53, 10.03, 16.64], [10.71, 0.19, 16.6], [8.96, 0.0, 16.6], [2.23, 6.73, 16.62], [6.49, 6.32, 16.63], [4.72, 10.22, 16.62], [1.2, 5.3, 16.6], [1.53, 2.27, 16.6], [3.99, 4.07, 16.59], [2.24, 3.88, 16.58], [-4.49, 10.61, 16.64], [-0.22, 10.2, 16.64], [4.72, 2.47, 16.62], [7.92, 9.18, 16.62], [8.25, 6.15, 16.61], [-2.73, 7.94, 16.61], [-4.48, 7.76, 16.61], [8.94, 2.85, 16.63], [-0.22, 2.44, 16.62], [-2.0, 6.34, 16.64], [5.52, 6.34, 18.08], [5.18, 9.37, 18.07], [2.73, 7.56, 18.07], [4.48, 7.76, 18.08], [11.21, 1.02, 18.05], [6.94, 1.44, 18.05], [2.0, 9.17, 18.06], [-1.21, 10.22, 18.08], [5.19, 1.61, 18.06], [-3.99, 11.44, 18.09], [4.47, 0.0, 18.09], [4.5, 4.91, 18.04], [0.22, 5.32, 18.04], [2.0, 1.41, 18.04], [-1.2, 2.46, 18.06], [-1.53, 5.49, 18.09], [9.45, 3.69, 18.08], [-2.24, 3.88, 18.09], [-2.22, 8.79, 18.05], [6.94, 9.2, 18.05], [8.72, 5.29, 18.05], [7.92, 1.42, 19.48], [1.52, 10.03, 19.49], [10.71, 0.18, 19.48], [8.96, 0.0, 19.51], [2.24, 6.73, 19.5], [6.51, 6.32, 19.53], [4.7, 10.21, 19.52], [1.2, 5.3, 19.48], [1.52, 2.27, 19.48], [3.99, 4.07, 19.48], [2.24, 3.88, 19.49], [-4.5, 10.6, 19.53], [-0.23, 10.22, 19.53], [4.71, 2.46, 19.49], [7.91, 9.17, 19.5], [8.26, 6.14, 19.49], [-2.73, 7.96, 19.5], [-4.48, 7.76, 19.52], [8.96, 2.84, 19.52], [-0.23, 2.45, 19.49], [-2.01, 6.36, 19.53], [2.96, 9.79, 12.16]], "top_of_the_easiest_route_A": [[-5.71, 11.63, 1.37], [-0.47, 2.35, 1.54], [-1.8, 4.59, 1.66], [-3.11, 6.84, 1.65], [-4.36, 9.4, 1.65], [3.65, 0.03, 1.66], [2.27, 2.32, 1.72], [0.87, 4.64, 1.72], [-0.51, 6.89, 1.37], [-1.77, 9.26, 1.48], [-0.43, 11.61, 1.4], [4.92, 2.31, 1.54], [3.58, 4.69, 1.72], [2.26, 6.99, 1.54], [0.9, 9.22, 1.62], [8.96, 0.0, 1.68], [7.53, 2.38, 1.62], [6.22, 4.76, 1.37], [4.87, 7.02, 1.66], [3.6, 9.34, 1.4], [11.73, 0.05, 1.62], [10.27, 2.33, 1.4], [8.9, 4.66, 1.48], [7.47, 7.04, 1.65], [6.3, 9.36, 1.48], [5.54, 6.32, 21.01], [5.15, 9.35, 21.0], [2.75, 7.55, 20.96], [4.5, 7.74, 21.07], [11.21, 1.06, 20.9], [6.91, 1.42, 20.9], [2.03, 9.16, 20.9], [-1.2, 10.26, 21.0], [5.16, 1.6, 20.96], [-4.02, 11.43, 21.01], [-2.27, 11.63, 21.07], [4.49, 4.95, 20.89], [0.19, 5.29, 20.89], [2.04, 1.4, 20.89], [-1.2, 2.49, 20.96], [-1.53, 5.52, 21.01], [9.48, 3.67, 21.0], [-2.23, 3.91, 21.07], [-2.25, 8.87, 20.9], [6.88, 9.14, 20.9], [8.8, 5.27, 20.9], [7.87, 1.4, 22.33], [1.57, 10.0, 22.33], [10.71, 0.25, 22.33], [8.96, 0.0, 22.29], [2.17, 6.68, 22.28], [6.59, 6.1, 22.42], [4.6, 10.22, 22.42], [1.18, 5.32, 22.3], [1.52, 2.25, 22.3], [4.01, 4.08, 22.3], [2.24, 3.88, 22.2], [-4.73, 10.64, 22.42], [-0.17, 10.3, 22.42], [4.7, 2.54, 22.28], [7.78, 9.15, 22.37], [8.34, 6.04, 22.37], [-2.68, 8.09, 22.37], [-4.48, 7.76, 22.28], [9.01, 2.75, 22.42], [-0.16, 2.42, 22.28], [-1.86, 6.54, 22.42], [-4.47, 10.88, 3.79], [0.88, 1.53, 3.76], [-0.47, 3.84, 3.83], [-1.78, 6.2, 3.79], [-3.1, 8.52, 3.75], [-1.77, 10.87, 3.8], [3.63, 1.56, 3.82], [2.24, 3.88, 3.87], [0.88, 6.23, 3.76], [-0.45, 8.52, 3.81], [0.88, 10.86, 3.79], [6.29, 1.54, 3.69], [4.95, 3.88, 3.76], [3.56, 6.25, 3.82], [2.25, 8.56, 3.69], [3.59, 10.86, 3.8], [8.96, 1.57, 3.79], [7.6, 3.89, 3.81], [6.25, 6.2, 3.79], [4.91, 8.55, 3.79], [6.28, 10.87, 3.8], [11.62, 1.55, 3.69], [10.3, 3.86, 3.8], [8.93, 6.19, 3.75], [7.61, 8.57, 3.75], [-3.14, 10.09, 5.95], [2.22, 0.8, 5.95], [0.88, 3.11, 6.01], [-0.43, 5.44, 5.95], [-1.78, 7.76, 5.97], [-0.46, 10.09, 5.99], [4.95, 0.79, 5.98], [3.59, 3.08, 6.01], [2.25, 5.45, 6.01], [0.9, 7.77, 5.98], [2.22, 10.09, 5.95], [7.62, 0.79, 5.95], [6.28, 3.09, 5.98], [4.92, 5.41, 5.95], [3.57, 7.78, 5.98], [4.94, 10.08, 5.98], [10.31, 0.77, 5.95], [8.97, 3.12, 5.99], [7.6, 5.43, 5.96], [6.28, 7.77, 5.96], [-5.82, 10.1, 5.97], [12.98, 0.79, 5.97], [11.64, 3.08, 5.99], [10.3, 5.44, 5.97], [-4.48, 7.76, 5.88], [-1.82, 9.34, 8.17], [3.56, 0.03, 8.09], [2.23, 2.33, 8.16], [0.9, 4.67, 8.16], [-0.43, 7.01, 8.15], [0.84, 9.32, 8.18], [6.27, 0.04, 8.15], [4.92, 2.35, 8.27], [3.59, 4.65, 8.16], [2.23, 6.97, 8.26], [3.56, 9.3, 8.14], [8.96, 0.01, 8.12], [7.65, 2.38, 8.19], [6.28, 4.63, 8.14], [4.92, 6.95, 8.1], [6.27, 9.27, 8.18], [4.95, 11.59, 8.18], [10.34, 2.31, 8.15], [8.99, 4.68, 8.18], [7.65, 7.01, 8.13], [-4.48, 9.27, 8.13], [0.88, 0.01, 8.13], [-0.42, 2.33, 8.27], [-1.75, 4.67, 8.1], [-3.17, 7.01, 8.14], [-0.5, 8.57, 10.58], [-1.83, 11.02, 10.3], [3.56, 1.7, 10.51], [2.25, 3.87, 10.29], [0.82, 6.19, 10.51], [2.14, 8.61, 10.34], [0.88, 10.92, 10.3], [6.4, 1.62, 10.36], [4.99, 3.95, 10.51], [3.47, 6.1, 10.52], [4.81, 8.41, 10.29], [3.57, 10.82, 10.31], [9.01, 1.56, 10.32], [7.69, 3.92, 10.45], [6.34, 6.21, 10.18], [7.6, 8.51, 10.47], [6.27, 10.79, 10.43], [11.64, 1.41, 10.36], [10.48, 3.85, 10.3], [8.99, 6.21, 10.46], [-3.16, 8.56, 10.46], [-4.51, 10.81, 10.18], [0.94, 1.47, 10.51], [-0.29, 3.82, 10.52], [-1.82, 6.27, 10.19], [5.6, 6.35, 12.31], [5.27, 9.49, 12.32], [2.83, 7.46, 12.37], [4.59, 7.83, 12.39], [11.23, 1.21, 12.39], [6.77, 1.36, 12.39], [2.06, 8.99, 12.42], [-1.16, 10.1, 12.35], [5.08, 1.56, 12.37], [-4.03, 11.37, 12.32], [-2.25, 11.5, 12.39], [4.49, 5.0, 12.28], [0.14, 5.26, 12.28], [2.07, 1.36, 12.28], [-1.19, 2.58, 12.37], [-1.58, 5.55, 12.32], [9.31, 3.69, 12.33], [11.08, 3.94, 12.38], [-2.19, 8.72, 12.29], [6.97, 9.26, 12.3], [8.63, 5.27, 12.29], [7.87, 1.38, 13.68], [1.57, 10.01, 13.71], [10.7, 0.24, 13.67], [8.96, -0.01, 13.61], [2.26, 6.63, 13.78], [6.51, 6.35, 13.78], [4.72, 10.28, 13.75], [1.19, 5.25, 13.68], [1.56, 2.27, 13.68], [3.96, 4.09, 13.68], [2.24, 3.87, 13.59], [-4.48, 10.57, 13.79], [-0.18, 10.16, 13.77], [4.63, 2.48, 13.77], [7.94, 9.17, 13.72], [8.23, 6.16, 13.71], [-2.75, 7.92, 13.72], [-4.48, 7.75, 13.67], [8.87, 2.82, 13.75], [-0.18, 2.51, 13.77], [-2.03, 6.35, 13.79], [5.5, 6.34, 15.19], [5.19, 9.38, 15.17], [2.72, 7.56, 15.19], [4.47, 7.76, 15.16], [11.2, 1.04, 15.17], [6.93, 1.41, 15.17], [2.02, 9.17, 15.18], [-1.2, 10.21, 15.19], [5.19, 1.61, 15.19], [-3.98, 11.45, 15.2], [4.49, -0.0, 15.16], [4.49, 4.91, 15.15], [0.22, 5.3, 15.16], [2.0, 1.41, 15.15], [-1.2, 2.45, 15.18], [-1.53, 5.47, 15.2], [9.43, 3.68, 15.18], [11.19, 3.87, 15.16], [-2.23, 8.78, 15.17], [6.94, 9.19, 15.16], [8.72, 5.29, 15.16], [7.92, 1.42, 16.6], [1.53, 10.03, 16.61], [10.7, 0.19, 16.6], [8.96, -0.0, 16.59], [2.22, 6.72, 16.63], [6.49, 6.32, 16.63], [4.71, 10.22, 16.62], [1.2, 5.29, 16.6], [1.53, 2.27, 16.6], [3.99, 4.07, 16.6], [2.24, 3.88, 16.58], [-4.49, 10.61, 16.64], [-0.22, 10.2, 16.63], [4.71, 2.46, 16.62], [7.92, 9.18, 16.61], [8.24, 6.15, 16.61], [-2.73, 7.94, 16.61], [-4.48, 7.76, 16.6], [8.94, 2.85, 16.62], [-0.22, 2.44, 16.62], [-2.01, 6.34, 16.64], [5.52, 6.34, 18.09], [5.18, 9.37, 18.07], [2.73, 7.57, 18.07], [4.48, 7.76, 18.09], [11.21, 1.02, 18.04], [6.94, 1.44, 18.05], [2.0, 9.17, 18.05], [-1.2, 10.22, 18.08], [5.19, 1.61, 18.06], [-3.99, 11.44, 18.09], [4.47, -0.0, 18.09], [4.5, 4.91, 18.04], [0.22, 5.32, 18.04], [2.0, 1.41, 18.04], [-1.2, 2.46, 18.06], [-1.54, 5.49, 18.09], [9.45, 3.69, 18.07], [-2.24, 3.88, 18.09], [-2.23, 8.79, 18.05], [6.94, 9.2, 18.05], [8.72, 5.29, 18.05], [7.92, 1.42, 19.48], [1.52, 10.03, 19.48], [10.7, 0.18, 19.48], [8.96, 0.0, 19.51], [2.23, 6.73, 19.5], [6.51, 6.32, 19.53], [4.7, 10.21, 19.52], [1.2, 5.3, 19.48], [1.52, 2.27, 19.48], [3.99, 4.07, 19.48], [2.24, 3.88, 19.49], [-4.5, 10.6, 19.53], [-0.23, 10.22, 19.52], [4.71, 2.46, 19.49], [7.91, 9.17, 19.49], [8.26, 6.14, 19.49], [-2.73, 7.96, 19.5], [-4.48, 7.76, 19.51], [8.96, 2.84, 19.52], [-0.23, 2.45, 19.49], [-2.01, 6.36, 19.53], [0.65, 8.65, 11.76]]}, "run_times": ["search for forms and paths on the learned potential PET-MAD, 15 runs (108 to 294 atoms): 1 to 730 s each on 8 vCPUs (AMD EPYC, AMD EPYC 9755, Intel Xeon).", "search for forms and paths on the learned potential PET-MAD, 2 runs (293 to 294 atoms): 38 to 22,765 s each on 16 vCPUs (AMD EPYC, AMD EPYC 9755).", "r²SCAN relaxations of forms, paths and saddles in the DFT code, 21 runs (293 to 294 atoms): 216 to 4,773 s each on 16 vCPUs (AMD EPYC, Intel Xeon).", "force constants on the learned potential PET-MAD, from which DFT's optimiser starts (293 atoms): 122 s on 8 vCPUs (AMD EPYC 9755).", "r²SCAN relaxations of forms, paths and saddles in the DFT code (293 atoms): 18 s on one H100.", "r²SCAN single point, with a search for lower electronic states, in the DFT code, 12 runs (108 to 294 atoms): 38 to 129 s each on one H100.", "PBEsol stresses of the perfect crystal, for its lattice, in the DFT code (1 atoms): 6 s on 16 vCPUs (AMD EPYC).", "PBEsol single point, with a search for lower electronic states, in the DFT code, 8 runs (108 to 294 atoms): 21 to 52 s each on one H100.", "RPBE stresses of the perfect crystal, for its lattice, in the DFT code (1 atoms): 5 s on 16 vCPUs (AMD EPYC).", "RPBE single point, with a search for lower electronic states, in the DFT code, 8 runs (108 to 294 atoms): 22 to 65 s each on one H100.", "r²SCAN single point, with a search for lower electronic states, in the DFT code (293 atoms): 112 s on one H200.", "PBEsol single point, with a search for lower electronic states, in the DFT code, 2 runs (108 to 293 atoms): 21 to 47 s each on one H200.", "RPBE single point, with a search for lower electronic states, in the DFT code, 2 runs (108 to 293 atoms): 22 to 56 s each on one H200.", "r²SCAN relaxations of forms, paths and saddles in the DFT code, 4 runs (108 to 109 atoms): 392 to 655 s each on 8 vCPUs (Intel Xeon).", "r²SCAN single point, with a search for lower electronic states, in the DFT code, 4 runs (108 to 109 atoms): 302 to 1,142 s each on 16 vCPUs (AMD EPYC 9R45, Intel Xeon)."]}